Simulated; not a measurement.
{"material": "P6₃/m PrBr₃(10-11) on I4₁/amd Mg₂NF(001)", "family": "junctions of semiconductors and insulators", "design": {"substrate": "Mg2NF", "film": "PrBr3", "fit": 1}, "method": "One abrupt interface between two stoichiometric slabs in vacuum, at 0 K, with the film strained to the substrate. Indices are on the axes of each space group's standard setting. Each crystal was relaxed beforehand in r²SCAN+rVV10 in VASP. The learned potential PET-MAD ranked its faces and endings, and with D3 chose the arrangement, and but for magnetic metals and some other magnets set the film's thinning and inner displacements and each slab's far face, which DFT holds as they are. r²SCAN+rVV10 in our DFT code (PAW, 480 eV, dipole correction) relaxed up to 6 Å on each side of the interface, and the same atoms of each slab alone, for up to three pairs of endings. The values are those of the pair with the highest work of separation less the cost of its two cuts, which is the potential's less what the bare slabs gain in DFT. Band edges are those of the unstrained bulk crystals in HSE06, plus any spin–orbit shift from r²SCAN in VASP, lined up by the atoms' potentials in each slab's middle, and followed to the interface along any field there.", "check_against_measurements": {"summary": "The valence offsets were compared with published measurements on 103 pairs, whatever face was measured, and the conduction offsets on 40, many of them derived from measured gaps. They were 0.91 and 0.93 eV off (root mean square). Half of the valence offsets were within 0.38 eV, but 19 missed by over 1 eV, and the worst by 3.9 eV. Sorted afterwards, those with a face that is said to be made neutral by a partly filled plane, or with a warning of a field, did no better than predicting no change, and those with a gap of over 6 eV were about 1.2 eV off. The work and the dipole are unchecked. About a fifth of the library was added after this comparison: most of its magnets, ordered alloys and semimetals, every crystal of over 24 atoms, and those with Pr, Nd or a noble gas.", "properties": {"valence offset": {"bar": "missed, with a mean error in a change of 0.92 eV, against a bar of 0.35 and 1.76 for predicting no change", "least_change_taken_as_resolved": "0.95 eV"}, "conduction offset": {"bar": "missed, with a mean error in a change of 0.70 eV, against a bar of 0.35 and 1.42 for predicting no change", "least_change_taken_as_resolved": "0.95 eV"}}}, "known_limit": "Our DFT code often warns that a k-mesh, which is shifted off Γ, lacks the crystal's symmetry. For 107 bulk crystals with that warning, the HSE06 gaps were within 0.1 eV of VASP's. Its effect on the slabs is untested.", "warnings": ["The 4f electrons of Pr are held in the core, as for a trivalent atom, by pslibrary's PAW files with an added f projector that was set by agreement with VASP.", "In real PrBr₃, 4f levels can lie inside this gap, which may then be narrower by over 1 eV, with a higher valence edge, and neither code has them.", "Nothing tests how far the two crystals would react in time, or whether this interface could be grown. Other faces, endings or oxygen contents can give very different values."], "substrate": {"formula": "Mg2NF", "space_group": "I4_1/amd", "lattice_lengths_A": [4.156, 4.156, 9.986], "face": "(001)", "cells_in_the_ending": 1, "outer_planes_before_relaxing": "Mg, NF at 0.4 Å, Mg at 0.7 Å, Mg at 2.5 Å", "on_the_relaxed_bare_face": "each element's outermost atom lies at a depth of 0.0 Å for Mg, 0.1 Å for F and 0.3 Å for N", "hse06_gap_eV": 3.67, "r2scan_rvv10_gap_without_spin_orbit_coupling_eV": 2.93, "spin_orbit_coupling_included": false, "bare_ionisation_energy_eV": 4.92, "bare_electron_affinity_eV": 1.25}, "film": {"formula": "PrBr3", "space_group": "P6_3/m", "lattice_lengths_A": [7.934, 7.934, 4.442], "face": "(10-11)", "cells_in_the_ending": 1, "outer_planes_before_relaxing": "Br, Br at 0.4 Å, PrBr at 1.3 Å, PrBr at 2.1 Å", "on_the_relaxed_bare_face": "each element's outermost atom lies at a depth of 0.0 Å for Br and 1.5 Å for Pr", "note": "The lattice lengths are the unstrained crystal's, and the bare levels the strained film's.", "hse06_gap_eV": 4.31, "r2scan_rvv10_gap_without_spin_orbit_coupling_eV": 3.87, "spin_orbit_coupling_included": true, "bare_ionisation_energy_eV": 7.69, "bare_electron_affinity_eV": 3.38}, "fit": "1 cell of PrBr₃(10-11) on 4 of Mg₂NF(001), with [1-210] along [100], in 69.1 Å² and 168 atoms; the film is strained by +4.8% and +1.6% in the plane and −2.2% along its normal", "values": {"valence_offset_eV": -1.11, "conduction_offset_eV": -0.48, "work_of_separation_J_per_m2": 0.46, "shortest_distance_across_A": 2.42, "interface_dipole_eV": 1.65, "alignment": "staggered (type II), with the lower conduction edge in PrBr₃ and the higher valence edge in Mg₂NF"}, "standard_errors": {}, "definitions": {"valence_offset_eV": "The film's valence edge less the substrate's.", "conduction_offset_eV": "The film's conduction edge less the substrate's.", "work_of_separation_J_per_m2": "The energy to part the interface into two relaxed slabs, with the film still strained.", "shortest_distance_across_A": "The shortest distance between an atom of the substrate and one of the film.", "interface_dipole_eV": "How far joining raises the film's levels against the substrate's, from where a common vacuum level puts them."}, "search": ["the learned potential PET-MAD, with D3's dispersion, relaxed 32 placings, and has a work of separation of 0.54 J/m² for this one", "Mg₂NF ends, before relaxing and in one cell of its face, in Mg, NF at 0.4 Å, Mg at 0.7 Å, Mg at 2.5 Å", "PrBr₃ ends, before relaxing and in one cell of its face, in Br, Br at 0.4 Å, PrBr at 1.3 Å, PrBr at 2.1 Å", "the potential has no spin, and was given La in place of Pr"], "other_endings": [], "bonding": "shortest distance across 2.42 Å (Pr–N, the film's atom first); contacts within 1.17 times their covalent radii and 0.7 Å of both atoms' shortest: Pr–N 1.4 per nm² at 2.42 Å, Br–Mg 5.8 per nm² at 2.64–2.97 Å", "structure": {"cell_A": [[-8.312, 0.0, 0.0], [-4.156, -8.312, 0.0], [0.0, 0.0, 51.2]], "symbols": "Mg N F Mg Mg N F Mg Mg N F Mg Mg N F Mg Mg N F Mg Mg N F Mg Mg N F Mg Mg N F Mg Mg N F Mg Mg N F Mg Mg N F Mg Mg N F Mg Mg N F Mg Mg N F Mg Mg N F Mg Mg N F Mg Mg N F Mg Mg N F Mg Mg N F Mg Mg N F Mg Mg N F Mg Mg N F Mg Mg N F Mg Mg N F Mg Mg N F Mg Mg N F Mg Mg N F Mg Mg N F Mg Mg N F Mg Mg N F Mg Mg N F Mg Mg N F Mg Br Br Br Pr Pr Br Br Br Br Br Br Pr Pr Br Br Br Br Br Br Pr Pr Br Br Br Br Br Br Pr Pr Br Br Br Br Br Br Pr Pr Br Br Br", "substrate_atoms": 128, "positions_from_the_learned_potential_A": [[-6.24, -2.08, 6.7], [-10.39, -8.31, 7.03], [-4.16, -2.08, 6.76], [-8.32, -4.16, 7.29], [-6.24, -0.0, 9.13], [-4.16, -0.0, 9.51], [-6.24, -2.08, 9.56], [-8.31, -2.08, 9.89], [-4.16, -0.0, 11.64], [-4.16, -2.08, 12.01], [-6.23, -0.0, 12.01], [-6.23, -2.08, 12.37], [-4.16, -2.08, 14.13], [-6.23, -2.08, 14.5], [-4.16, -0.0, 14.5], [-6.23, -4.16, 14.87], [-6.23, -2.08, 16.63], [-6.23, -0.0, 17.0], [-4.16, -2.08, 17.0], [-8.31, -4.16, 17.37], [-6.23, -0.0, 19.13], [-4.16, -0.0, 19.5], [-6.23, -2.08, 19.5], [-8.31, -2.08, 19.86], [-4.15, -0.01, 21.64], [-4.15, -2.09, 21.96], [-10.37, -8.3, 22.12], [-6.24, -2.16, 22.29], [-4.16, -2.11, 24.13], [-6.24, -2.18, 24.38], [-8.43, -4.2, 24.04], [-6.25, -4.17, 24.86], [-2.08, -2.08, 6.7], [-6.24, -8.31, 7.03], [-8.31, -2.08, 6.76], [-4.16, -4.16, 7.29], [-2.08, -0.0, 9.13], [-0.0, -0.0, 9.51], [-2.08, -2.08, 9.56], [-4.16, -2.08, 9.89], [-0.0, -0.0, 11.64], [-8.31, -2.08, 12.01], [-2.08, -0.0, 12.01], [-2.08, -2.08, 12.37], [-8.31, -2.08, 14.13], [-2.08, -2.08, 14.5], [-0.0, -0.0, 14.5], [-10.39, -4.16, 14.87], [-2.08, -2.08, 16.63], [-2.08, -0.0, 17.0], [-8.31, -2.08, 17.0], [-4.16, -4.16, 17.37], [-2.08, -0.0, 19.13], [-0.0, -0.0, 19.5], [-2.08, -2.08, 19.5], [-4.16, -2.08, 19.86], [-0.0, -0.0, 21.7], [-8.32, -2.09, 21.93], [-6.23, -8.28, 21.88], [-2.08, -2.05, 22.34], [-8.32, -2.08, 24.1], [-2.09, -2.01, 24.45], [-4.07, -4.18, 24.69], [-10.33, -4.05, 24.91], [-6.24, -6.23, 6.7], [-6.24, -4.16, 7.03], [-4.16, -6.23, 6.76], [-4.16, -0.0, 7.29], [-6.24, -4.16, 9.13], [-4.16, -4.16, 9.51], [-6.24, -6.24, 9.56], [-8.31, -6.23, 9.89], [-4.16, -4.16, 11.64], [-4.16, -6.23, 12.01], [-6.23, -4.16, 12.01], [-6.23, -6.23, 12.37], [-4.16, -6.23, 14.13], [-6.23, -6.23, 14.5], [-4.16, -4.16, 14.5], [-6.23, -8.31, 14.87], [-6.23, -6.23, 16.63], [-6.23, -4.16, 17.0], [-4.16, -6.23, 17.0], [-8.31, -8.31, 17.37], [-6.23, -4.16, 19.13], [-4.16, -4.16, 19.5], [-6.23, -6.23, 19.5], [-8.31, -6.23, 19.86], [-4.14, -4.14, 21.59], [-4.11, -6.18, 21.98], [-6.24, -4.19, 21.8], [-6.23, -6.21, 22.32], [-4.16, -6.21, 24.16], [-6.22, -6.19, 24.39], [-8.38, -8.31, 24.32], [-6.26, -8.26, 24.88], [-10.39, -6.23, 6.7], [-2.08, -4.16, 7.03], [-8.31, -6.23, 6.76], [-0.0, -0.0, 7.29], [-2.08, -4.16, 9.13], [-8.31, -4.16, 9.51], [-10.39, -6.24, 9.56], [-4.16, -6.23, 9.89], [-8.31, -4.16, 11.64], [-8.31, -6.23, 12.01], [-2.08, -4.16, 12.01], [-10.39, -6.23, 12.37], [-8.31, -6.23, 14.13], [-10.39, -6.23, 14.5], [-8.31, -4.16, 14.5], [-10.39, -8.31, 14.87], [-10.39, -6.23, 16.63], [-2.08, -4.16, 17.0], [-8.31, -6.23, 17.0], [-12.47, -8.31, 17.37], [-2.08, -4.16, 19.13], [-8.31, -4.16, 19.5], [-10.39, -6.23, 19.5], [-4.16, -6.23, 19.86], [-8.33, -4.15, 21.66], [-8.35, -6.25, 21.98], [-10.39, -4.16, 21.99], [-10.39, -6.21, 22.2], [-8.3, -6.24, 24.16], [-10.38, -6.31, 24.99], [-12.38, -8.27, 23.85], [-6.28, -0.13, 24.58], [-4.27, -1.38, 44.5], [-6.74, -5.91, 44.41], [-9.11, -2.52, 43.85], [-6.26, -3.11, 43.02], [-2.12, -0.02, 42.57], [-7.12, -0.14, 42.32], [-4.96, -5.51, 41.52], [-4.04, -2.03, 41.08], [-8.35, -6.77, 40.88], [-7.55, -3.23, 40.34], [-1.2, -0.28, 39.64], [-6.22, -0.56, 39.45], [-6.26, -5.77, 38.78], [-11.28, -6.05, 38.63], [-4.97, -3.09, 37.87], [-8.22, -7.91, 37.44], [-8.43, -4.33, 37.12], [-7.52, -0.83, 36.69], [-5.36, -6.18, 35.93], [-10.38, -6.46, 35.78], [-6.26, -3.32, 35.14], [-2.97, -3.6, 34.99], [-4.97, -0.64, 34.22], [-8.22, -5.46, 33.79], [-8.43, -1.88, 33.47], [-3.36, -6.69, 33.04], [-5.36, -3.73, 32.28], [-2.07, -4.01, 32.13], [-6.29, -0.82, 31.46], [-3.03, -1.18, 31.34], [-9.18, -6.47, 30.46], [-8.25, -2.94, 30.2], [-4.32, -7.69, 29.84], [-3.35, -4.21, 29.04], [-5.32, -1.27, 28.48], [-2.07, -1.48, 28.58], [-10.27, -6.59, 27.47], [-7.25, -7.26, 27.3], [-8.78, -3.93, 27.03], [-8.24, -0.36, 26.67]], "relaxed_positions_A": [[-6.24, -2.08, 6.7], [-10.39, -8.31, 7.03], [-4.16, -2.08, 6.76], [-8.32, -4.16, 7.29], [-6.24, -0.0, 9.13], [-4.16, -0.0, 9.51], [-6.24, -2.08, 9.56], [-8.31, -2.08, 9.89], [-4.16, 0.0, 11.64], [-4.16, -2.08, 12.01], [-6.23, 0.0, 12.01], [-6.23, -2.08, 12.37], [-4.16, -2.08, 14.13], [-6.23, -2.08, 14.5], [-4.16, 0.0, 14.5], [-6.23, -4.16, 14.87], [-6.23, -2.08, 16.63], [-6.23, 0.0, 17.0], [-4.16, -2.08, 17.0], [-8.31, -4.16, 17.37], [-6.23, 0.0, 19.13], [-4.16, 0.0, 19.5], [-6.23, -2.08, 19.5], [-8.31, -2.08, 19.86], [-4.14, -0.01, 21.65], [-4.15, -2.09, 21.98], [-10.36, -8.29, 22.24], [-6.24, -2.16, 22.31], [-4.16, -2.11, 24.15], [-6.24, -2.18, 24.4], [-8.42, -4.2, 24.13], [-6.25, -4.18, 24.84], [-2.08, -2.08, 6.7], [-6.24, -8.31, 7.03], [-8.31, -2.08, 6.76], [-4.16, -4.16, 7.29], [-2.08, -0.0, 9.13], [-0.0, -0.0, 9.51], [-2.08, -2.08, 9.56], [-4.16, -2.08, 9.89], [0.0, 0.0, 11.64], [-8.31, -2.08, 12.01], [-2.08, 0.0, 12.01], [-2.08, -2.08, 12.37], [-8.31, -2.08, 14.13], [-2.08, -2.08, 14.5], [0.0, 0.0, 14.5], [-10.39, -4.16, 14.87], [-2.08, -2.08, 16.63], [-2.08, 0.0, 17.0], [-8.31, -2.08, 17.0], [-4.16, -4.16, 17.37], [-2.08, 0.0, 19.13], [0.0, 0.0, 19.5], [-2.08, -2.08, 19.5], [-4.16, -2.08, 19.86], [-0.01, -0.01, 21.71], [-8.32, -2.09, 21.96], [-6.24, -8.28, 21.93], [-2.08, -2.06, 22.36], [-8.32, -2.09, 24.12], [-2.09, -2.01, 24.49], [-4.06, -4.19, 24.67], [-10.34, -4.05, 24.93], [-6.24, -6.23, 6.7], [-6.24, -4.16, 7.03], [-4.16, -6.23, 6.76], [-4.16, -0.0, 7.29], [-6.24, -4.16, 9.13], [-4.16, -4.16, 9.51], [-6.24, -6.24, 9.56], [-8.31, -6.23, 9.89], [-4.16, -4.16, 11.64], [-4.16, -6.23, 12.01], [-6.23, -4.16, 12.01], [-6.23, -6.23, 12.37], [-4.16, -6.23, 14.13], [-6.23, -6.23, 14.5], [-4.16, -4.16, 14.5], [-6.23, -8.31, 14.87], [-6.23, -6.23, 16.63], [-6.23, -4.16, 17.0], [-4.16, -6.23, 17.0], [-8.31, -8.31, 17.37], [-6.23, -4.16, 19.13], [-4.16, -4.16, 19.5], [-6.23, -6.23, 19.5], [-8.31, -6.23, 19.86], [-4.15, -4.15, 21.6], [-4.11, -6.19, 22.0], [-6.24, -4.19, 21.85], [-6.23, -6.22, 22.34], [-4.16, -6.22, 24.18], [-6.22, -6.2, 24.41], [-8.37, -8.31, 24.33], [-6.26, -8.26, 24.88], [-10.39, -6.23, 6.7], [-2.08, -4.16, 7.03], [-8.31, -6.23, 6.76], [-0.0, -0.0, 7.29], [-2.08, -4.16, 9.13], [-8.31, -4.16, 9.51], [-10.39, -6.24, 9.56], [-4.16, -6.23, 9.89], [-8.31, -4.16, 11.64], [-8.31, -6.23, 12.01], [-2.08, -4.16, 12.01], [-10.39, -6.23, 12.37], [-8.31, -6.23, 14.13], [-10.39, -6.23, 14.5], [-8.31, -4.16, 14.5], [-10.39, -8.31, 14.87], [-10.39, -6.23, 16.63], [-2.08, -4.16, 17.0], [-8.31, -6.23, 17.0], [-12.47, -8.31, 17.37], [-2.08, -4.16, 19.13], [-8.31, -4.16, 19.5], [-10.39, -6.23, 19.5], [-4.16, -6.23, 19.86], [-8.32, -4.15, 21.66], [-8.35, -6.25, 22.0], [-10.39, -4.17, 22.07], [-10.39, -6.21, 22.17], [-8.3, -6.25, 24.17], [-10.38, -6.33, 25.06], [-12.39, -8.28, 23.91], [-6.27, -0.13, 24.56], [-4.3, -1.31, 44.46], [-6.76, -5.84, 44.37], [-9.14, -2.45, 43.82], [-6.29, -3.04, 42.99], [-2.15, 0.05, 42.54], [-7.15, -0.07, 42.28], [-4.98, -5.44, 41.49], [-4.07, -1.96, 41.05], [-8.38, -6.7, 40.84], [-7.57, -3.16, 40.31], [-1.23, -0.21, 39.61], [-6.25, -0.49, 39.41], [-6.29, -5.7, 38.75], [-11.31, -5.98, 38.6], [-5.0, -3.02, 37.83], [-8.25, -7.83, 37.4], [-8.45, -4.25, 37.08], [-7.54, -0.76, 36.65], [-5.38, -6.11, 35.89], [-10.41, -6.39, 35.74], [-6.29, -3.25, 35.1], [-3.0, -3.53, 34.95], [-5.0, -0.57, 34.18], [-8.25, -5.38, 33.76], [-8.45, -1.8, 33.43], [-3.39, -6.62, 33.01], [-5.38, -3.66, 32.24], [-2.09, -3.94, 32.09], [-6.32, -0.76, 31.43], [-3.04, -1.15, 31.33], [-9.21, -6.44, 30.49], [-8.25, -2.94, 30.22], [-4.38, -7.71, 29.91], [-3.39, -4.23, 29.08], [-5.36, -1.27, 28.53], [-2.07, -1.51, 28.57], [-10.27, -6.6, 27.46], [-7.28, -7.28, 27.38], [-8.84, -3.92, 27.11], [-8.26, -0.36, 26.75]], "largest_force_eV_per_A": 0.071}, "run_times": ["structure search with the learned potential PET-MAD and D3 (168 atoms): 322 s on 16 vCPUs (AMD EPYC).", "r²SCAN+rVV10 potentials and edges of a bulk crystal in our DFT code, 2 runs (8 atoms): 4 to 11 s each on 16 vCPUs (AMD EPYC, Intel Xeon).", "HSE06 band edges of a bulk crystal in our DFT code (8 atoms): 4 s on 16 vCPUs (AMD EPYC).", "HSE06 band edges of a bulk crystal in our DFT code (8 atoms): 16 s on 16 vCPUs (AMD EPYC).", "r²SCAN+rVV10 relaxation of a slab in our DFT code, 3 runs (40 to 168 atoms): 55 to 594 s each on 16 vCPUs (Intel Xeon).", "r²SCAN+rVV10 single point of a slab in our DFT code, 3 runs (40 to 168 atoms): 66 to 301 s each on 16 vCPUs (Intel Xeon)."]}